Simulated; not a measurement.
{"formula": "Fr2SnCl6", "space_group": "Fm-3m", "property": "Bader charges", "method": {"name": "r²SCAN+rVV10, with Bader's analysis of the density", "program": "our DFT code", "known_error": "In our tests on over 100 crystals, our DFT code's and VASP's mean charges of an element differed by 0.01 e in the median, and by about 0.3 e at most, in perchlorates, where our DFT code's match a calculation with all the electrons."}, "notes": ["A Bader charge is not an oxidation state: in a salt it's usually smaller, and in an alloy it also counts how the atoms share the space.", "Our own script averages the atoms' charges, and gives any maximum of the density on a bond between two like atoms of a non-metal or metalloid to those atoms.", "The values leave out spin–orbit coupling.", "The remaining notes are on the crystal's structure and ground state.", "Nearly all the compounds of Fr from which the hull is built are copies of like elements' compounds, so a missing competing phase is likelier than usual.", "The gap of a halide in r²SCAN+rVV10 is typically 25 to 35% too narrow, by our tests."], "values": {"mean_charges_e": {"Fr": 0.89, "Sn": 2.13, "Cl": -0.65}, "mean_basin_volumes_Å3": {"Fr": 40.0, "Sn": 12.4, "Cl": 31.6}}, "structure": {"cell": {"a": 10.436}, "sites": [["Fr", "8c", 0.25, 0.25, 0.25], ["Sn", "4a", 0, 0, 0], ["Cl", "24e", 0.2352, 0, 0]], "relaxed_in": "r²SCAN+rVV10", "starting_structure": "a guess, made by putting other elements into another crystal's structure, with its cell estimated from like compounds, by learned potentials and a fit to DFT's volumes"}, "ground_state": {"method": "r²SCAN+rVV10", "program": "our DFT code", "energy_above_hull_meV_per_atom": 0, "magnetic_order": "none"}, "run_times": {"this_property": ["Our DFT code, r²SCAN+rVV10 single point with Bader charges (9 atoms, 5×5×5 k-mesh): 28 s on 4 vCPUs (Intel Xeon)."]}}